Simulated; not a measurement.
{"series": "Ordered monolayers: R–SO₃H → RSO₃* + ½ H₂; bare Rh(111); 4.60 molecules per nm²", "what_changes": "the tail", "about": "These values are gathered from the members' own records, and the series may have further members that aren't given here. A pair of members is compared in the methods that have both. The methods disagree on it if two put it in opposite orders, each by more than any stated margin, and it's otherwise too close to tell if one is within that margin. Signs are counted likewise. A percentage is null where the mean size is within the margin. Agreement between methods doesn't show that they're right.", "quantities": [{"quantity": "the energy of the equation, per molecule, in eV", "methods_and_checks": ["Plane-wave PAW DFT in VASP 6.6.1, at 0 K with no vibrations. rev-vdW-DF2 relaxed the structures, and r²SCAN+rVV10, optB88-vdW and BEEF-vdW are single points on those. These calculations missed our marks against measured monolayers, as their changes of work function are off by 69 to 87%, mostly too negative, and their energies are unchecked. A second, harder search of 55 random layers found a packing over 0.1 eV lower for 3 of them, by up to 0.3 eV (16%). It moved their changes of work function, which depend strongly on the packing, by about 0.14 eV (12%) on average, and by up to 1.6 eV."], "members": [{"member": "R = butyl", "rev-vdW-DF2": -1.39, "r²SCAN+rVV10": -1.72, "optB88-vdW": -1.65, "BEEF-vdW": -0.85}, {"member": "R = phenyl", "rev-vdW-DF2": -1.43, "r²SCAN+rVV10": -1.83, "optB88-vdW": -1.67, "BEEF-vdW": -0.82}, {"member": "R = octyl", "rev-vdW-DF2": -1.72, "r²SCAN+rVV10": -2.05, "optB88-vdW": -2.13, "BEEF-vdW": -1.17}, {"member": "R = octadecyl", "rev-vdW-DF2": -2.6, "r²SCAN+rVV10": -2.97, "optB88-vdW": -3.36, "BEEF-vdW": -1.67}], "agreement": {"margin": 0.1, "all methods": {"on_each_member's_sign": {"agree": 4, "disagree": 0}, "on_each_pair's_order": {"agree": 5, "disagree": 0, "too_close_to_tell": 1}}, "r²SCAN+rVV10 against rev-vdW-DF2": {"on_each_member's_sign": {"agree": 4, "disagree": 0}, "on_each_pair's_order": {"agree": 5, "disagree": 0, "too_close_to_tell": 1}, "mean_difference": -0.358, "mean_absolute_difference_as_percent_of_the_mean_size": 20.0, "mean_absolute_difference_in_changes_between_members_as_percent_of_their_mean_size": 6.4}, "optB88-vdW against rev-vdW-DF2": {"on_each_member's_sign": {"agree": 4, "disagree": 0}, "on_each_pair's_order": {"agree": 5, "disagree": 0, "too_close_to_tell": 1}, "mean_difference": -0.417, "mean_absolute_difference_as_percent_of_the_mean_size": 23.4, "mean_absolute_difference_in_changes_between_members_as_percent_of_their_mean_size": 43.6}, "BEEF-vdW against rev-vdW-DF2": {"on_each_member's_sign": {"agree": 4, "disagree": 0}, "on_each_pair's_order": {"agree": 5, "disagree": 0, "too_close_to_tell": 1}, "mean_difference": 0.657, "mean_absolute_difference_as_percent_of_the_mean_size": 36.8, "mean_absolute_difference_in_changes_between_members_as_percent_of_their_mean_size": 31.4}}}, {"quantity": "the change of work function, in eV", "methods_and_checks": ["Plane-wave PAW DFT in VASP 6.6.1, at 0 K with no vibrations. rev-vdW-DF2 relaxed the structures, and r²SCAN+rVV10, optB88-vdW and BEEF-vdW are single points on those. These calculations missed our marks against measured monolayers, as their changes of work function are off by 69 to 87%, mostly too negative, and their energies are unchecked. A second, harder search of 55 random layers found a packing over 0.1 eV lower for 3 of them, by up to 0.3 eV (16%). It moved their changes of work function, which depend strongly on the packing, by about 0.14 eV (12%) on average, and by up to 1.6 eV."], "members": [{"member": "R = butyl", "rev-vdW-DF2": -1.39, "r²SCAN+rVV10": -1.28, "optB88-vdW": -1.33, "BEEF-vdW": -1.15}, {"member": "R = phenyl", "rev-vdW-DF2": -2.78, "r²SCAN+rVV10": -2.74, "optB88-vdW": -2.75, "BEEF-vdW": -2.56}, {"member": "R = octyl", "rev-vdW-DF2": -1.5, "r²SCAN+rVV10": -1.4, "optB88-vdW": -1.46, "BEEF-vdW": -1.27}, {"member": "R = octadecyl", "rev-vdW-DF2": -1.39, "r²SCAN+rVV10": -1.28, "optB88-vdW": -1.34, "BEEF-vdW": -1.15}], "agreement": {"margin": 0.3, "all methods": {"on_each_member's_sign": {"agree": 4, "disagree": 0}, "on_each_pair's_order": {"agree": 3, "disagree": 0, "too_close_to_tell": 3}}, "r²SCAN+rVV10 against rev-vdW-DF2": {"on_each_member's_sign": {"agree": 4, "disagree": 0}, "on_each_pair's_order": {"agree": 3, "disagree": 0, "too_close_to_tell": 3}, "mean_difference": 0.09, "mean_absolute_difference_as_percent_of_the_mean_size": 5.1, "mean_absolute_difference_in_changes_between_members_as_percent_of_their_mean_size": 5.1}, "optB88-vdW against rev-vdW-DF2": {"on_each_member's_sign": {"agree": 4, "disagree": 0}, "on_each_pair's_order": {"agree": 3, "disagree": 0, "too_close_to_tell": 3}, "mean_difference": 0.045, "mean_absolute_difference_as_percent_of_the_mean_size": 2.5, "mean_absolute_difference_in_changes_between_members_as_percent_of_their_mean_size": 2.3}, "BEEF-vdW against rev-vdW-DF2": {"on_each_member's_sign": {"agree": 4, "disagree": 0}, "on_each_pair's_order": {"agree": 3, "disagree": 0, "too_close_to_tell": 3}, "mean_difference": 0.232, "mean_absolute_difference_as_percent_of_the_mean_size": 13.2, "mean_absolute_difference_in_changes_between_members_as_percent_of_their_mean_size": 1.6}}}]}